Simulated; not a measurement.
{"property": "local vibrational modes of a defect", "host": "wurtzite GaN", "formula": "GaN", "defect": "Al on a site of Ga paired with an interstitial F", "symbol": "Al_Ga–F_i", "charge": "+1", "space_group_of_the_host": "P6_3mc", "series": ["Local modes of Al on a site of Ga paired with another defect, in wurtzite GaN", "Local modes of Al_Ga–F_i in wurtzite GaN, by charge", "Local modes of Al_Ga–F_i(+1) across hosts"], "method": "Every value is calculated by DFT, and not measured, in the plane-wave PAW program VASP 6.6.1, and is in the meta-GGA r²SCAN unless it's under another method's name. The cell has 72 sites, on the lattice of r²SCAN in our DFT code, with one mean-value k-point, a cutoff of 500 eV and the PAW files Al, F_GW_new, Ga_d_GW and N_GW_new. Its charge has a uniform background, and its forces no correction for that. Each run began with a rough one in PBEsol, from neutral atoms, whose mismatch in charge can set off a BRMIX warning there. The form and spin that it starts from were the lowest at this charge in HSE06, in a search of many sites, shapes and spins in our DFT code, on an earlier build, in which this charge is stable for some Fermi levels. That leaves out states whose carrier spreads into the host's bands. Such a search misses a lower form in about 4% of cases. r²SCAN relaxed that start, and moved each light atom (F#2 and Al#1) by ±0.02 Å along three axes. The other force constants began as the perfect supercell's in r²SCAN, with guessed springs for new bonds. Those that a local mode needs were then calculated, by further moves along it, until at least 95% of it lay along calculated moves. That analysis is by our own code. To compare methods, the screened hybrid HSE06 and the GGAs PBEsol and RPBE were each set to relax the defect in that cell, and to move it there along the highest of those modes, up to three (only the highest of a degenerate set), allowing for a small change in their shape. All keep that one lattice. Each method's own would change its values. There is no dispersion term, spin–orbit coupling, temperature or zero-point expansion of the lattice.", "lab_check": "For modes of heavier atoms, r²SCAN passed a check against 45 measured lines in semiconductors, with none in an oxide. It found no mode for one. Its harmonic values of the rest were 2.0% off on average and 9% at worst, and its changes between defects in one host were 8% off, with the right sign in 269 of the 270 that were over 3%. HSE06 was about 2% off, and PBEsol and RPBE 3 to 4% too low. Over both H and heavier atoms, 45 isotope shifts were 4.6% off. Most of the measured lines were read in abstracts, reviews and tables, and no mode in a gap of the host's bands was among them.", "known_error": "In 95 defects in oxides, nitrides and other crystals with wide gaps, a cell of about twice this size changed local modes by 0.5% on average and 2.6% at most, but for one that relaxed otherwise. A 2×2×2 k-mesh changed those of about 120 defects by 0.2% on average and 3% at most. Harder PAW files at 950 eV changed 115 defects' modes by 0.5% on average and 7% at most. Moving every atom changed three defects' by at most 0.2%. A mode near a band's edge can count as local in one cell and not in another, and one can be missed if it's weakly localised, above all in a gap, or if it lies mostly on a displaced neighbour. Under 1,000 cm⁻¹ HSE06's values, which come from its forces, are now and then rough. ", "definitions": "A local mode here lies outside the perfect crystal's phonon bands (over 1% above their top, or in a gap and 2.5% clear of them), and has at least 30% of its kinetic energy on the light atoms and their neighbours. The defect's other atoms may have modes of their own, which are given apart, and only where they were calculated and lie over 2% above the bands. The point group is that of the atoms within about 3 Å of the defect, to 0.05 Å. Modes that it makes degenerate are given as one, at their mean, since the cell's shape and its k-points can split them, and can lower the point group too. Wavenumbers are harmonic unless they're called anharmonic, and are for each element's commonest isotope. Whether a mode shows in infrared absorption or Raman scattering isn't calculated. A light atom's force constants and own wavenumbers are with every other atom held, along its three principal axes, and aren't lines of a spectrum. Its quartiles are those of the wavenumbers among which its kinetic energy along that axis is shared once all atoms move. Inside the host's bands these are rough, since they rest mostly on the perfect crystal's force constants, and are no sharp lines. A small v is a vacancy.", "notes": ["RPBE has no value for a mode that may mix strongly with others in that method, or that it found unstable."], "structure_in_r²SCAN": {"shape": "One Al lies 0.71 Å from a 4-fold site of Ga, with 1 F at 1.80 Å and 4 N at 1.85 to 2.40 Å. One F lies between the sites, with 1 N at 1.53 Å and 1 Al at 1.80 Å. Those two atoms are 1.80 Å apart.", "point_group": "Cs", "atoms_Å": {"Al#1": "0.000 0.000 0.000", "F#2": "0.364 -0.181 1.752", "N#3": "-0.036 0.021 3.219", "N#4": "-1.608 -0.908 0.002", "N#5": "-0.016 1.849 -0.005", "N#6": "1.619 -0.937 -0.083", "N#7": "-0.015 0.008 -2.402", "Ga#8": "1.561 2.744 0.704", "Ga#9": "-1.599 -2.726 0.703"}, "largest_force_left_eV/Å": 0.007}, "electrons_in_r²SCAN": {"net_spin_μB": 0, "least_gap_within_one_spin_at_the_k_point_eV": 2.79, "energies_of_other_net_spins_above_it_unrelaxed_eV": {"2 μB": 2.96}}, "top_of_the_host's_phonon_bands_in_r²SCAN": "742 cm⁻¹, from the force constants of a perfect cell of 156 sites. Those lack the long-range field of the longest longitudinal optical waves, which may lie higher, or in a gap. Without that field a gap among the optical bands can also close, and a mode in it then isn't listed.", "local_modes": [{"r²SCAN_wavenumber_cm⁻¹": 788, "degeneracy": 1, "lies": "6% above the host's phonon bands", "shares_of_its_kinetic_energy": {"N#4": 0.37, "N#5": 0.23, "Al#1": 0.23}, "moves_for_a_longest_of_1": {"Al#1": "0.34 0.46 0.00", "N#3": "-0.04 -0.05 0.01", "N#4": "-0.85 -0.49 0.22", "N#5": "-0.02 -0.78 -0.15", "N#6": "-0.08 -0.03 0.03"}, "changes_of_bonds_with_those_moves": {"Al#1–N#4": 1.49, "Al#1–N#5": -1.23, "Al#1–N#6": -0.12}, "direction_of_Al#1's_move": "90° from the c axis", "by_method_cm⁻¹": {"r²SCAN": 788, "HSE06": 784, "PBEsol": 764, "RPBE": 781}, "methods'_range_as_%_of_their_mean": 3.0}, {"r²SCAN_wavenumber_cm⁻¹": 778, "degeneracy": 1, "lies": "5% above the host's phonon bands, but so near them that the longest longitudinal optical waves, which the cell lacks, may reach it", "shares_of_its_kinetic_energy": {"N#5": 0.22, "N#6": 0.19, "Al#1": 0.17, "N#4": 0.12, "F#2": 0.07, "N#3": 0.02}, "moves_for_a_longest_of_1": {"Al#1": "-0.50 0.38 -0.01", "F#2": "-0.07 0.04 0.46", "N#3": "0.12 -0.08 -0.27", "N#4": "0.63 0.26 -0.27", "N#5": "0.09 -0.94 -0.34", "N#6": "0.74 -0.42 -0.34", "N#7": "0.02 -0.02 0.08"}, "changes_of_bonds_with_those_moves": {"F#2–N#3": -0.76, "Al#1–F#2": 0.58, "Al#1–N#4": -0.93, "Al#1–N#5": -1.32, "Al#1–N#6": 1.5}, "by_method_cm⁻¹": {"r²SCAN": 778, "HSE06": 775, "PBEsol": 751, "RPBE": 767}, "methods'_range_as_%_of_their_mean": 3.4}, {"r²SCAN_wavenumber_cm⁻¹": 766, "degeneracy": 1, "lies": "3% above the host's phonon bands, but so near them that the longest longitudinal optical waves, which the cell lacks, may reach it", "motion": "It mainly stretches N#3–F#2.", "shares_of_its_kinetic_energy": {"F#2": 0.25, "N#5": 0.19, "N#4": 0.17, "N#6": 0.16, "N#3": 0.1, "N#7": 0.03}, "moves_for_a_longest_of_1": {"Al#1": "0.02 0.02 0.10", "F#2": "0.07 -0.03 -0.98", "N#3": "-0.24 0.12 0.67", "N#4": "0.80 0.44 -0.15", "N#5": "0.02 -0.99 -0.15", "N#6": "-0.75 0.44 0.31", "N#7": "-0.05 0.03 0.37", "Ga#8": "0.04 0.04 0.02", "Ga#9": "-0.01 -0.05 0.02"}, "changes_of_bonds_with_those_moves": {"F#2–N#3": 1.68, "Al#1–F#2": -1.04, "Al#1–N#4": -0.89, "Al#1–N#5": -1.0, "Al#1–N#6": -0.88}, "direction_of_F#2's_move": "5° from the c axis", "by_method_cm⁻¹": {"r²SCAN": 766, "HSE06": 847, "PBEsol": 732}, "methods'_range_as_%_of_their_mean": 14.7}, {"r²SCAN_wavenumber_cm⁻¹": 513, "degeneracy": 1, "lies": "in the gap between the host's phonon bands, from 342 to 538 cm⁻¹", "motion": "It's mostly a motion of other atoms, with under a tenth of its kinetic energy on F#2 and Al#1.", "shares_of_its_kinetic_energy": {"N#3": 0.32, "N#7": 0.28, "Al#1": 0.08, "N#4": 0.03, "N#5": 0.03}, "moves_for_a_longest_of_1": {"Al#1": "-0.03 0.02 -0.35", "F#2": "0.16 -0.09 -0.02", "N#3": "0.68 -0.41 0.62", "N#4": "0.04 0.01 -0.32", "N#5": "0.00 -0.04 -0.29", "N#6": "-0.12 0.06 -0.17", "N#7": "-0.01 0.02 -0.93"}, "changes_of_bonds_with_those_moves": {"F#2–N#3": 0.43, "Al#1–F#2": 0.37, "Al#1–N#6": -0.1}}, {"r²SCAN_wavenumber_cm⁻¹": 457, "degeneracy": 1, "lies": "in the gap between the host's phonon bands, from 342 to 538 cm⁻¹", "shares_of_its_kinetic_energy": {"N#3": 0.27, "N#7": 0.23, "Al#1": 0.19, "F#2": 0.14}, "moves_for_a_longest_of_1": {"Al#1": "-0.21 0.10 -0.56", "F#2": "0.28 -0.14 0.54", "N#3": "0.04 -0.03 1.00", "N#4": "-0.16 -0.05 0.12", "N#5": "-0.04 0.14 0.12", "N#6": "-0.12 0.07 0.16", "N#7": "0.00 0.00 0.94"}, "changes_of_bonds_with_those_moves": {"F#2–N#3": 0.52, "Al#1–F#2": 1.2}}, {"r²SCAN_wavenumber_cm⁻¹": 402, "degeneracy": 1, "lies": "in the gap between the host's phonon bands, from 342 to 538 cm⁻¹", "shares_of_its_kinetic_energy": {"Al#1": 0.46, "N#4": 0.08, "N#5": 0.08, "Ga#8": 0.07, "Ga#9": 0.07}, "moves_for_a_longest_of_1": {"Al#1": "-0.49 -0.87 0.02", "F#2": "0.03 0.04 -0.01", "N#4": "-0.46 -0.38 -0.05", "N#5": "-0.10 -0.58 0.04", "N#6": "-0.09 -0.18 0.00", "N#7": "-0.03 -0.06 0.01", "Ga#8": "0.16 0.18 0.06", "Ga#9": "0.07 0.23 -0.06"}, "changes_of_bonds_with_those_moves": {"Al#1–N#4": -0.27, "Al#1–N#5": 0.28}, "direction_of_Al#1's_move": "89° from the c axis"}, {"r²SCAN_wavenumber_cm⁻¹": 398, "degeneracy": 1, "lies": "in the gap between the host's phonon bands, from 342 to 538 cm⁻¹", "shares_of_its_kinetic_energy": {"Al#1": 0.46, "N#6": 0.09, "N#4": 0.03, "N#3": 0.03, "N#5": 0.03, "F#2": 0.02}, "moves_for_a_longest_of_1": {"Al#1": "-0.87 0.47 0.17", "F#2": "0.05 -0.03 -0.24", "N#3": "0.03 -0.01 -0.33", "N#4": "-0.36 -0.04 -0.01", "N#5": "-0.15 0.30 -0.02", "N#6": "-0.52 0.31 -0.04", "N#7": "-0.08 0.04 -0.09", "Ga#8": "-0.05 -0.03 -0.02", "Ga#9": "0.00 0.05 -0.02"}, "changes_of_bonds_with_those_moves": {"Al#1–F#2": -0.16, "Al#1–N#4": -0.19, "Al#1–N#5": -0.18, "Al#1–N#6": 0.39}, "direction_of_Al#1's_move": "80° from the c axis"}], "light_atoms_in_r²SCAN": [{"atom": "F#2", "neighbours_Å": {"N#3": 1.533, "Al#1": 1.799}, "angle_between_them_°": 150, "principal_axes": [{"axis": "-0.04 0.02 1.00", "force_constant_eV/Å²": 26.8, "own_wavenumber_cm⁻¹": 619, "quartiles_cm⁻¹": [460, 660, 770]}, {"axis": "0.89 -0.46 0.04", "force_constant_eV/Å²": 4.56, "own_wavenumber_cm⁻¹": 256, "quartiles_cm⁻¹": [180, 230, 260]}, {"axis": "0.46 0.89 0.00", "force_constant_eV/Å²": 1.01, "own_wavenumber_cm⁻¹": 120, "quartiles_cm⁻¹": [60, 60, 60]}]}, {"atom": "Al#1", "neighbours_Å": {"F#2": 1.799, "N#4": 1.847, "N#5": 1.849, "N#6": 1.873}, "principal_axes": [{"axis": "-0.62 -0.79 -0.02", "force_constant_eV/Å²": 26.3, "own_wavenumber_cm⁻¹": 515, "quartiles_cm⁻¹": [400, 400, 680]}, {"axis": "-0.78 0.61 -0.13", "force_constant_eV/Å²": 25.2, "own_wavenumber_cm⁻¹": 504, "quartiles_cm⁻¹": [400, 400, 660]}, {"axis": "-0.12 0.06 0.99", "force_constant_eV/Å²": 13.6, "own_wavenumber_cm⁻¹": 371, "quartiles_cm⁻¹": [180, 340, 460]}]}], "bonds_by_method_Å": {"F#2–N#3": {"r²SCAN": 1.533, "HSE06": 1.476, "PBEsol": 1.532, "RPBE": 1.548}, "Al#1–F#2": {"r²SCAN": 1.799, "HSE06": 1.815, "PBEsol": 1.825, "RPBE": 1.832}}, "host_crystal": {"primitive_cell_Å": ["3.1839 0.0000 0.0000", "-1.5920 2.7574 0.0000", "0.0000 0.0000 5.1846"], "supercell_matrices": {"72 sites": [[-2, 1, 1], [2, -1, 1], [3, 3, 1]]}}, "run_times": ["r²SCAN relaxation, force constants and local modes, in VASP, in the small cell (73 atoms): 4,773 s on 16 vCPUs (AMD EPYC).", "HSE06 relaxation and displacements, in VASP, in the small cell (73 atoms): 3,426 s on 32 vCPUs (AMD EPYC).", "PBEsol relaxation and displacements, in VASP, in the small cell (73 atoms): 530 s on 16 vCPUs (AMD EPYC).", "RPBE relaxation and displacements, in VASP, in the small cell (73 atoms): 487 s on 16 vCPUs (Intel Xeon).", "r²SCAN single point at another spin, in VASP, in the small cell (73 atoms): 520 s on 16 vCPUs (AMD EPYC)."]}